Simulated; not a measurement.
{"series": "Pairs of Ga on a site of Zr with a defect on a site of Zr in monoclinic ZrO2, at the charge -1", "what_changes": "the partner", "about": "These values are gathered from the members' own records, and the series may have further members that aren't given here. A pair of members is compared in the methods that have both. The methods disagree on it if two put it in opposite orders, each by more than any stated margin, and it's otherwise too close to tell if one is within that margin. Signs are counted likewise. A percentage is null where the mean size is within the margin. Agreement between methods doesn't show that they're right.", "quantities": [{"quantity": "the relaxation volume with the Fermi level tied to the valence band's edge, in Å³", "methods_and_checks": ["Plane-wave PAW DFT, from supercells' stresses, with each method on its own lattice. Against measurements, and as a share of their mean size, HSE06 missed the volumes of 12 dopants in Si, Ge, GaAs and diamond by 20% on average, the pressure shifts of 16 levels in Si, Ge, GaAs and InP by 19%, and the traceless dipoles of 6 defects in Si and diamond by 26%, with every clear sign right. Most of those levels' shifts are largely the band's own. No other host was checked, and so no oxide or nitride."], "members": [{"member": "Ge on a site of Zr", "HSE06": -4.6, "DD-r²SCAN": -2.7, "r²SCAN": -2.6}, {"member": "Nb on a site of Zr", "HSE06": -4.4, "DD-r²SCAN": -2.9, "r²SCAN": -2.9}, {"member": "Si on a site of Zr", "HSE06": -2.6, "DD-r²SCAN": -0.8, "r²SCAN": -0.6}, {"member": "Ta on a site of Zr", "HSE06": -4.7, "DD-r²SCAN": -2.9, "r²SCAN": -3.4}], "agreement": {"margin": 0.7, "all methods": {"on_each_member's_sign": {"agree": 3, "disagree": 0, "too_close_to_tell": 1}, "on_each_pair's_order": {"agree": 3, "disagree": 0, "too_close_to_tell": 3}}, "DD-r²SCAN against HSE06": {"on_each_member's_sign": {"agree": 4, "disagree": 0}, "on_each_pair's_order": {"agree": 3, "disagree": 0, "too_close_to_tell": 3}, "mean_difference": 1.75, "mean_absolute_difference_as_percent_of_the_mean_size": 42.9, "mean_absolute_difference_in_changes_between_members_as_percent_of_their_mean_size": 18.5}, "r²SCAN against HSE06": {"on_each_member's_sign": {"agree": 3, "disagree": 0, "too_close_to_tell": 1}, "on_each_pair's_order": {"agree": 3, "disagree": 0, "too_close_to_tell": 3}, "mean_difference": 1.7, "mean_absolute_difference_as_percent_of_the_mean_size": 41.7, "mean_absolute_difference_in_changes_between_members_as_percent_of_their_mean_size": 40.0}}}]}